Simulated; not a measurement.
{"material": "Pnma FeB(110) on Fdd2 Ba₃P₄(110)", "family": "metals on semiconductors and insulators", "design": {"substrate": "Ba3P4", "film": "FeB", "fit": 1}, "method": "One abrupt interface between two stoichiometric slabs in vacuum, at 0 K, with the film strained to the substrate. Indices are on the axes of each space group's standard setting. Each crystal was relaxed beforehand in r²SCAN+rVV10 in VASP. The learned potential PET-MAD ranked its faces and endings, and with D3 chose the arrangement, and but for magnetic metals and some other magnets set the film's thinning and inner displacements and each slab's far face, which DFT holds as they are. r²SCAN+rVV10 in our DFT code (PAW, 480 eV, dipole correction) relaxed up to 6 Å on each side of the interface, and the same atoms of each slab alone, for up to three pairs of endings. The values are those of the pair with the highest work of separation less the cost of its two cuts, which is the potential's less what the bare slabs gain in DFT. Band edges are those of the unstrained bulk crystals in HSE06, plus any spin–orbit shift from r²SCAN in VASP, lined up by the atoms' potentials in each slab's middle, and followed to the interface along any field there.", "check_against_measurements": {"summary": "The barriers were compared with published measurements on 249 pairs, whatever face was measured and with a pair's two barriers related by its measured gap, and were 0.45 eV off for electrons and 0.53 for holes (root mean square), with the largest misses on wide gaps. Their differences between two substrates under one metal beat predicting none, though for electrons only narrowly without the gaps of over 5 eV, but those between two metals on one substrate didn't: they were 0.44 eV off against 0.38, though 70% of those measured at 0.2 eV or more had the right sign. The works were compared with those of 62 pairs, mostly from liquid drops on ceramics or glass and then raised by 28% (the median by which the solid metals' calculated surface energies exceed their liquids' measured surface tensions), and were 0.76 J/m² too high on average, most of all on nitrides, SiC and diamond, and their differences were worse than predicting none (1.04 against 0.54 J/m²). The dipole is unchecked. Where two metals' barriers were calculated to differ by 0.65 eV or more, the measured difference was typically a third of that, so a ranking of metals is the calculation's, and may not hold in real contacts. The 25 electron barriers that were calculated at 0.6 eV or less, with 1.5 eV or more for holes, were 0.5 eV too low on average. About a fifth of the library was added after this comparison: most of its magnets, ordered alloys and semimetals, every crystal of over 24 atoms, and those with Pr, Nd or a noble gas. Eleven electron barriers with those metals, seven of them Cr's, were then 0.77 eV off, or 0.43 without Cr on BN, which was 2.2 eV too low. Three more were stopped unfinished.", "properties": {"electron barrier": {"bar": "missed, with an error in a change of substrate of 0.63 eV, against a bar of 0.40 and 1.31 for predicting no change", "least_change_taken_as_resolved": "0.65 eV"}, "hole barrier": {"bar": "missed, with an error in a change of substrate of 0.80 eV, against a bar of 0.40 and 1.71 for predicting no change", "least_change_taken_as_resolved": "0.8 eV"}}, "failed": {"a barrier's change between two metals on one substrate": "an error of 0.44 eV, against a bar of 0.40 and 0.38 for predicting no change", "work of separation": "an error in a change of 1.04 J/m², against a bar of 0.45 and 0.54 for predicting no change"}}, "known_limit": "Against measurements of liquid metals on crystals with a gap, this method's works of separation did worse than predicting no change. They are those of ideal, clean faces, and can be many times the measured ones, above all on diamond, SiC and nitrides. Our DFT code often warns that a k-mesh, which is shifted off Γ, lacks the crystal's symmetry. For 107 bulk crystals with that warning, the HSE06 gaps were within 0.1 eV of VASP's. Its effect on the slabs is untested.", "warnings": ["r²SCAN often makes a magnetic metal's moments too large, as it may FeB's.", "Nothing tests how far the two crystals would react in time, or whether this interface could be grown. Other faces, endings or oxygen contents can give very different values."], "caution": "Some of these results are doubtful; see the notes after them.", "substrate": {"formula": "Ba3P4", "space_group": "Fdd2", "lattice_lengths_A": [14.824, 18.217, 6.184], "face": "(110)", "cells_in_the_ending": 1, "outer_planes_before_relaxing": "P, Ba₂ at 0.7 Å, P₃ at 1.8 Å, Ba₂ at 2.6 Å", "on_the_relaxed_bare_face": "each element's outermost atom lies at a depth of 0.0 Å for Ba and 0.7 Å for P", "hse06_gap_eV": 1.07, "r2scan_rvv10_gap_without_spin_orbit_coupling_eV": 0.64, "spin_orbit_coupling_included": true, "bare_ionisation_energy_eV": 2.6, "bare_electron_affinity_eV": 1.53}, "film": {"formula": "FeB", "space_group": "Pnma", "lattice_lengths_A": [5.477, 2.916, 4.067], "face": "(110)", "cells_in_the_ending": 1, "outer_planes_before_relaxing": "Fe, B₂ at 0.5 Å, Fe at 0.9 Å, Fe at 1.3 Å", "on_the_relaxed_bare_face": "each element's outermost atom lies at a depth of 0.0 Å for Fe and 0.2 Å for B", "note": "The lattice lengths are the unstrained crystal's, and the bare levels the strained film's.", "bare_work_function_eV": 4.83}, "fit": "3 cells of FeB(110) on 1 of Ba₃P₄(110), with [1-10] along [001], in 72.6 Å² and 164 atoms; the film is strained by −0.3% and −3.8% in the plane and +2.3% along its normal", "values": {"electron_barrier_eV": 0.72, "hole_barrier_eV": 0.35, "work_of_separation_J_per_m2": 1.73, "shortest_distance_across_A": 1.89, "interface_dipole_eV": 2.58}, "standard_errors": {"work_of_separation_J_per_m2": 0.05, "electron_barrier_eV": 0.01, "hole_barrier_eV": 0.01, "interface_dipole_eV": 0.1, "shortest_distance_across_A": 0.02}, "definitions": {"electron_barrier_eV": "The substrate's conduction edge less the Fermi level.", "hole_barrier_eV": "The Fermi level less the substrate's valence edge.", "work_of_separation_J_per_m2": "The energy to part the interface into two relaxed slabs, with the film still strained.", "shortest_distance_across_A": "The shortest distance between an atom of the substrate and one of the film.", "interface_dipole_eV": "How far joining raises the film's levels against the substrate's, from where a common vacuum level puts them.", "standard_errors": "Rough allowances for tied endings, a field in a slab, charge in r²SCAN's bands or a semimetal's gap on the k-mesh. They aren't statistical, and leave out the method's own error."}, "search": ["the learned potential PET-MAD, with D3's dispersion, relaxed 64 placings of 2 pairs of endings, and has a work of separation of 2.14 J/m² for this one", "Ba₃P₄ ends, before relaxing and in one cell of its face, in P, Ba₂ at 0.7 Å, P₃ at 1.8 Å, Ba₂ at 2.6 Å", "FeB ends, before relaxing and in one cell of its face, in Fe, B₂ at 0.5 Å, Fe at 0.9 Å, Fe at 1.3 Å", "the potential has no spin, and was given Cr in place of Fe", "in the search, magnetic FeB kept its bulk's structure throughout"], "other_endings": ["in the same DFT with FeB ending in B, Fe at 0.4 Å, Fe at 0.7 Å, B₂ at 1.2 Å (the cut goes through a plane of B₂, and leaves it partly filled, with B), which ranks 0.14 J/m² behind: electron barrier 0.69 eV, hole barrier 0.38 eV, dipole +2.78 eV and work of separation 1.82 J/m², with a bare work function of 5.00 eV for FeB and B–P nearest across (its joined cell's furthest atom, of P, moved 2.26 Å; less sure, for a rearranged joined cell, a rearranged bare slab, the start of a reaction or of mixing and moments that reversed or collapsed)", "another pair of endings ties with the first, in this ranking or in the potential's alone, so its values could have come first"], "bonding": "shortest distance across 1.89 Å (B–P, the film's atom first); contacts within 1.17 times their covalent radii and 0.7 Å of both atoms' shortest: B–P 2.8 per nm² at 1.89–1.92 Å, Fe–P 8.3 per nm² at 2.31–2.49 Å, B–Ba 4.1 per nm² at 2.91–3.43 Å, Fe–Ba 1.4 per nm² at 3.34 Å", "magnetism": ["bulk FeB is ferromagnetic, with 2.2 µB on Fe and 2.0 µB for each formula unit, which came lowest from 10 collinear starts in VASP's r²SCAN before it was relaxed, by 5 meV for each magnetic atom; longer and non-collinear orders weren't tried, and the real crystal's may differ", "in our DFT code's spheres, which differ from VASP's, its magnetic atoms nearest the interface have 1.8 to 2.3 µB on Fe, against 2.0 to 2.4 µB on Fe at the bare face; inside the slab they have 1.9 to 2.0 µB on Fe", "with spins started as in the bulk, the joined cell has 106.1 µB, and its parts 108.3"], "moments_of_the_structures_atoms_bohr_magnetons": [-0.0, -0.0, -0.0, -0.0, -0.0, 0.0, -0.0, -0.0, 0.0, -0.0, -0.0, 0.0, -0.0, -0.0, -0.0, -0.0, -0.0, -0.0, 0.0, 0.0, -0.0, 0.0, 0.0, 0.0, -0.0, -0.0, 0.0, -0.0, -0.0, -0.0, -0.0, 0.0, -0.0, -0.0, -0.0, -0.0, -0.0, -0.0, -0.0, 0.0, -0.0, 0.0, -0.01, -0.0, -0.0, -0.02, 0.01, 0.0, 0.0, -0.0, -0.0, -0.01, -0.02, -0.0, -0.0, 0.0, 2.7, -0.11, -0.15, 2.17, 2.22, -0.06, -0.06, 2.09, 2.03, -0.07, -0.06, 1.93, 1.94, -0.06, -0.06, 1.99, 1.93, -0.06, -0.06, 1.96, 1.93, -0.05, -0.06, 1.85, 1.95, -0.06, -0.07, 1.93, 1.96, -0.07, -0.07, 1.76, 1.84, -0.12, -0.12, 2.03, 2.7, -0.11, -0.15, 2.17, 2.22, -0.06, -0.06, 2.09, 2.03, -0.06, -0.06, 1.94, 1.95, -0.06, -0.05, 2.01, 1.95, -0.05, -0.06, 1.97, 1.93, -0.05, -0.06, 1.91, 1.99, -0.06, -0.06, 1.91, 1.98, -0.06, -0.05, 1.93, 1.92, -0.13, -0.06, 2.32, 2.7, -0.11, -0.15, 2.17, 2.22, -0.06, -0.06, 2.1, 2.02, -0.06, -0.06, 1.93, 1.96, -0.06, -0.05, 2.0, 1.95, -0.05, -0.05, 1.94, 1.92, -0.05, -0.06, 1.86, 2.02, -0.07, -0.06, 1.89, 2.03, -0.06, -0.05, 2.05, 1.94, -0.11, -0.06, 2.12], "structure": {"cell_A": [[6.184, 0.0, 0.0], [0.0, 11.743, 0.0], [0.0, 0.0, 50.4]], "symbols": "P Ba Ba P P P Ba Ba P P P Ba Ba P P Ba Ba P P P Ba Ba P P P Ba Ba P P Ba Ba P P P Ba Ba P P P Ba Ba P P Ba Ba P P P Ba Ba P P P Ba Ba P Fe B B Fe Fe B B Fe Fe B B Fe Fe B B Fe Fe B B Fe Fe B B Fe Fe B B Fe Fe B B Fe Fe B B Fe Fe B B Fe Fe B B Fe Fe B B Fe Fe B B Fe Fe B B Fe Fe B B Fe Fe B B Fe Fe B B Fe Fe B B Fe Fe B B Fe Fe B B Fe Fe B B Fe Fe B B Fe Fe B B Fe Fe B B Fe Fe B B Fe Fe B B Fe Fe B B Fe", "substrate_atoms": 56, "positions_from_the_learned_potential_A": [[0.3, 8.52, 7.59], [0.13, 11.53, 8.3], [1.53, 5.77, 8.32], [1.63, 8.86, 9.29], [4.81, 4.76, 9.27], [6.12, 2.97, 9.22], [3.1, 2.47, 10.47], [4.67, 8.11, 10.12], [6.15, 1.51, 11.01], [4.7, 11.54, 10.95], [1.53, 7.47, 11.14], [1.6, 10.56, 12.09], [0.04, 4.65, 12.19], [0.13, 7.81, 12.84], [3.22, 3.84, 13.31], [3.15, 7.02, 13.95], [4.69, 1.05, 14.07], [4.6, 4.17, 15.02], [1.68, 0.13, 15.07], [3.05, 10.13, 15.09], [0.0, 9.36, 15.95], [1.55, 3.48, 15.95], [3.05, 8.58, 16.81], [1.68, 6.84, 16.83], [4.6, 2.8, 16.88], [4.69, 5.92, 17.83], [3.15, 11.69, 17.95], [3.22, 3.13, 18.59], [0.13, 10.9, 19.06], [0.05, 2.34, 19.7], [1.6, 8.11, 19.82], [1.51, 11.23, 20.77], [4.77, 7.19, 20.82], [6.15, 5.45, 20.84], [3.1, 4.68, 21.7], [4.64, 10.55, 21.7], [6.15, 3.91, 22.56], [4.77, 2.16, 22.58], [1.51, 9.87, 22.63], [1.6, 1.24, 23.58], [0.05, 7.02, 23.7], [0.13, 10.2, 24.34], [3.06, 6.19, 24.72], [3.26, 9.43, 25.32], [4.68, 3.45, 25.52], [4.43, 6.62, 26.42], [1.72, 2.36, 26.65], [3.26, 0.77, 26.5], [0.28, 11.55, 27.75], [1.35, 5.53, 27.49], [3.31, 11.03, 28.12], [0.81, 7.63, 30.08], [4.42, 5.28, 28.13], [3.87, 8.16, 29.41], [3.73, 2.43, 29.4], [0.78, 3.62, 30.08], [1.18, 11.52, 42.81], [1.87, 9.58, 42.43], [5.31, 11.54, 42.24], [6.0, 9.56, 41.87], [3.59, 10.49, 41.49], [4.28, 8.52, 41.11], [1.53, 10.48, 40.93], [2.22, 8.54, 40.55], [6.0, 11.52, 40.18], [0.5, 9.58, 39.8], [3.94, 11.54, 39.61], [4.63, 9.56, 39.23], [2.22, 10.49, 38.86], [2.91, 8.52, 38.48], [0.17, 10.48, 38.3], [0.86, 8.54, 37.92], [4.63, 11.52, 37.54], [5.32, 9.58, 37.17], [2.58, 11.54, 36.98], [3.27, 9.56, 36.6], [0.86, 10.49, 36.23], [1.55, 8.52, 35.85], [4.98, 10.48, 35.66], [5.67, 8.54, 35.29], [3.27, 11.52, 34.91], [3.96, 9.58, 34.54], [1.21, 11.54, 34.35], [1.9, 9.56, 33.97], [5.68, 10.49, 33.6], [0.18, 8.52, 33.22], [3.62, 10.48, 33.03], [4.31, 8.54, 32.65], [1.9, 11.52, 32.28], [2.59, 9.58, 31.9], [6.03, 11.54, 31.72], [0.53, 9.56, 31.34], [1.18, 7.61, 42.81], [1.87, 5.67, 42.43], [5.31, 7.62, 42.24], [6.0, 5.65, 41.87], [3.59, 6.58, 41.49], [4.28, 4.61, 41.11], [1.53, 6.56, 40.93], [2.22, 4.62, 40.55], [6.0, 7.61, 40.18], [0.5, 5.67, 39.8], [3.94, 7.62, 39.61], [4.63, 5.65, 39.23], [2.22, 6.58, 38.86], [2.91, 4.61, 38.48], [0.17, 6.56, 38.3], [0.86, 4.62, 37.92], [4.63, 7.61, 37.54], [5.32, 5.67, 37.17], [2.58, 7.62, 36.98], [3.27, 5.65, 36.6], [0.86, 6.58, 36.23], [1.55, 4.61, 35.85], [4.98, 6.56, 35.66], [5.67, 4.62, 35.29], [3.27, 7.61, 34.91], [3.96, 5.67, 34.54], [1.21, 7.62, 34.35], [1.9, 5.65, 33.97], [5.68, 6.58, 33.6], [0.18, 4.61, 33.22], [3.62, 6.56, 33.03], [4.31, 4.62, 32.65], [1.9, 7.61, 32.28], [2.59, 5.67, 31.9], [6.03, 7.62, 31.72], [0.53, 5.65, 31.34], [1.18, 3.69, 42.81], [1.87, 1.75, 42.43], [5.31, 3.71, 42.24], [6.0, 1.73, 41.87], [3.59, 2.67, 41.49], [4.28, 0.69, 41.11], [1.53, 2.65, 40.93], [2.22, 0.71, 40.55], [6.0, 3.69, 40.18], [0.5, 1.75, 39.8], [3.94, 3.71, 39.61], [4.63, 1.73, 39.23], [2.22, 2.67, 38.86], [2.91, 0.69, 38.48], [0.17, 2.65, 38.3], [0.86, 0.71, 37.92], [4.63, 3.69, 37.54], [5.32, 1.75, 37.17], [2.58, 3.71, 36.98], [3.27, 1.73, 36.6], [0.86, 2.67, 36.23], [1.55, 0.69, 35.85], [4.98, 2.65, 35.66], [5.67, 0.71, 35.29], [3.27, 3.69, 34.91], [3.96, 1.75, 34.54], [1.21, 3.71, 34.35], [1.9, 1.73, 33.97], [5.68, 2.67, 33.6], [0.18, 0.69, 33.22], [3.62, 2.65, 33.03], [4.31, 0.71, 32.65], [1.9, 3.69, 32.28], [2.59, 1.75, 31.9], [6.03, 3.71, 31.72], [0.53, 1.73, 31.34]], "relaxed_positions_A": [[0.3, 8.52, 7.59], [0.13, 11.53, 8.3], [1.53, 5.77, 8.32], [1.63, 8.86, 9.29], [4.81, 4.76, 9.27], [6.12, 2.97, 9.22], [3.1, 2.47, 10.47], [4.67, 8.11, 10.12], [6.15, 1.51, 11.01], [4.7, 11.54, 10.95], [1.53, 7.47, 11.14], [1.6, 10.56, 12.09], [0.04, 4.65, 12.19], [0.13, 7.81, 12.84], [3.22, 3.84, 13.31], [3.15, 7.02, 13.95], [4.69, 1.05, 14.07], [4.6, 4.17, 15.02], [1.68, 0.13, 15.07], [3.05, 10.13, 15.09], [0.0, 9.36, 15.95], [1.55, 3.48, 15.95], [3.05, 8.58, 16.81], [1.68, 6.84, 16.83], [4.6, 2.8, 16.88], [4.69, 5.92, 17.83], [3.15, 11.69, 17.95], [3.22, 3.13, 18.59], [0.13, 10.9, 19.06], [0.05, 2.34, 19.7], [1.6, 8.11, 19.82], [1.51, 11.23, 20.77], [4.77, 7.19, 20.82], [6.15, 5.45, 20.84], [3.1, 4.68, 21.7], [4.64, 10.55, 21.7], [6.15, 3.91, 22.56], [4.77, 2.16, 22.58], [1.51, 9.87, 22.63], [1.6, 1.24, 23.58], [0.05, 7.02, 23.7], [0.13, 10.2, 24.34], [3.09, 6.21, 24.79], [3.28, 9.44, 25.35], [4.71, 3.47, 25.53], [4.47, 6.62, 26.48], [1.78, 2.34, 26.67], [3.34, 0.77, 26.49], [0.4, 11.62, 28.01], [1.34, 5.46, 27.52], [3.44, 11.05, 28.11], [0.79, 7.65, 30.12], [4.42, 5.33, 28.23], [3.89, 8.21, 29.44], [3.71, 2.45, 29.45], [0.72, 3.58, 30.12], [1.16, 11.51, 42.73], [1.85, 9.57, 42.36], [5.29, 11.53, 42.17], [5.98, 9.55, 41.79], [3.57, 10.48, 41.42], [4.26, 8.51, 41.04], [1.51, 10.47, 40.85], [2.21, 8.53, 40.47], [5.98, 11.51, 40.1], [0.49, 9.57, 39.72], [3.92, 11.53, 39.54], [4.61, 9.55, 39.16], [2.21, 10.48, 38.78], [2.9, 8.51, 38.41], [0.15, 10.47, 38.22], [0.84, 8.53, 37.84], [4.62, 11.51, 37.47], [5.31, 9.57, 37.09], [2.56, 11.53, 36.9], [3.25, 9.55, 36.53], [0.83, 10.5, 36.2], [1.52, 8.53, 35.8], [4.96, 10.5, 35.62], [5.66, 8.54, 35.23], [3.25, 11.51, 34.86], [3.95, 9.58, 34.49], [1.19, 11.52, 34.34], [1.88, 9.57, 33.99], [5.68, 10.5, 33.55], [0.16, 8.53, 33.2], [3.66, 10.49, 32.9], [4.29, 8.53, 32.74], [1.92, 11.48, 32.37], [2.6, 9.54, 31.96], [6.1, 11.53, 31.67], [0.62, 9.59, 31.49], [1.16, 7.59, 42.73], [1.85, 5.65, 42.36], [5.29, 7.61, 42.17], [5.98, 5.64, 41.79], [3.57, 6.57, 41.42], [4.26, 4.59, 41.04], [1.51, 6.55, 40.85], [2.21, 4.61, 40.47], [5.98, 7.59, 40.1], [0.49, 5.65, 39.72], [3.92, 7.61, 39.54], [4.61, 5.64, 39.16], [2.21, 6.57, 38.78], [2.9, 4.59, 38.41], [0.15, 6.55, 38.22], [0.84, 4.61, 37.84], [4.62, 7.59, 37.47], [5.31, 5.65, 37.09], [2.56, 7.61, 36.9], [3.25, 5.64, 36.53], [0.83, 6.59, 36.19], [1.53, 4.62, 35.8], [4.96, 6.58, 35.61], [5.66, 4.62, 35.23], [3.24, 7.59, 34.87], [3.94, 5.67, 34.47], [1.19, 7.6, 34.31], [1.87, 5.65, 33.97], [5.65, 6.58, 33.56], [0.16, 4.63, 33.17], [3.65, 6.58, 32.86], [4.28, 4.6, 32.7], [1.92, 7.58, 32.29], [2.61, 5.58, 31.96], [5.93, 7.64, 31.73], [0.61, 5.65, 31.4], [1.16, 3.68, 42.73], [1.85, 1.74, 42.36], [5.29, 3.7, 42.17], [5.98, 1.72, 41.79], [3.57, 2.65, 41.42], [4.26, 0.68, 41.04], [1.51, 2.64, 40.85], [2.21, 0.7, 40.47], [5.98, 3.68, 40.1], [0.49, 1.74, 39.72], [3.92, 3.7, 39.54], [4.61, 1.72, 39.16], [2.21, 2.65, 38.78], [2.9, 0.68, 38.41], [0.15, 2.64, 38.22], [0.84, 0.7, 37.84], [4.62, 3.68, 37.47], [5.31, 1.74, 37.09], [2.56, 3.7, 36.9], [3.25, 1.72, 36.53], [0.82, 2.68, 36.2], [1.53, 0.71, 35.81], [4.96, 2.67, 35.62], [5.66, 0.71, 35.23], [3.25, 3.68, 34.86], [3.95, 1.75, 34.47], [1.18, 3.7, 34.31], [1.87, 1.74, 33.99], [5.64, 2.68, 33.56], [0.17, 0.7, 33.2], [3.64, 2.64, 32.87], [4.34, 0.68, 32.68], [1.91, 3.67, 32.3], [2.58, 1.63, 32.0], [5.92, 3.7, 31.73], [0.62, 1.72, 31.5]], "largest_force_eV_per_A": 0.054}, "notes_on_the_results": {"warnings": ["The joined cell has rearranged, moving an atom of P in Ba₃P₄ by 3.2 Å, and another search could end elsewhere.", "The crystals have begun to react or mix, and the values include that. These atoms have lost at least half of their shortest bonds to their own crystal, and are bonded to the other: 2 P of Ba₃P₄ (from P to B).", "Alone, the slab of Ba₃P₄ has rearranged, moving an atom of P by 3.2 Å. Its bare levels are that slab's, and the work is measured against it."]}, "run_times": ["structure search with the learned potential PET-MAD and D3 (164 atoms): 438 s on 16 vCPUs (AMD EPYC).", "r²SCAN+rVV10 potentials and edges of a bulk crystal in our DFT code (14 atoms): 18 s on 16 vCPUs (Intel Xeon).", "HSE06 band edges of a bulk crystal in our DFT code (14 atoms): 19 s on 16 vCPUs (AMD EPYC).", "r²SCAN+rVV10 relaxation of a slab in our DFT code, 7 runs (56 to 164 atoms): 89 to 3,962 s each on 16 vCPUs (Intel Xeon).", "r²SCAN+rVV10 single point of a slab in our DFT code, 5 runs (56 to 164 atoms): 56 to 1,162 s each on 16 vCPUs (Intel Xeon)."]}